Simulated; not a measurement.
{"solid": "PdH", "about": "A crystal that was calculated as a possible film or rival in conductors' atomic layer deposition. It may be unstable, or no solid at these temperatures. It was relaxed from a database's structure, with no shaking. No other forms were searched, so this needn't be the lowest or the usual one.", "method": "Plane-wave PAW DFT, with no Hubbard U or spin–orbit coupling. rev-vdW-DF2 made the structures, and the other functionals are single points on those. Each energy had a search for lower electronic states, and is extrapolated to no smearing. optB88-vdW is close kin to rev-vdW-DF2, so their agreement shows little, and RPBE has no dispersion, which leaves layered and molecular crystals strained or unbound. Every functional's thermal terms come from rev-vdW-DF2's harmonic phonons (by phonopy), at a fixed volume, with no electronic, magnetic or configurational entropy. Melting, sublimation and other changes of phase are ignored.", "lab_check": "This sort of solid hasn't been checked against measurements here.", "formation_in_eV_an_atom": {"from": "solid Pd and H₂ as an ideal gas at 1 bar", "static_energy": {"rev-vdW-DF2": -0.047, "r²SCAN+rVV10": -0.076, "optB88-vdW": -0.008, "RPBE": 0.012}, "agreement_on_that": "The methods do not agree on the sign, and range over 0.09 eV an atom, or 296% of their mean.", "enthalpy_at_298_K": {"rev-vdW-DF2": -0.093, "r²SCAN+rVV10": -0.122, "optB88-vdW": -0.054, "RPBE": -0.033}, "free_energy_at_200_°C": {"rev-vdW-DF2": -0.035, "r²SCAN+rVV10": -0.064, "optB88-vdW": 0.005, "RPBE": 0.025}, "free_energy_at_300_°C": {"rev-vdW-DF2": -0.025, "r²SCAN+rVV10": -0.054, "optB88-vdW": 0.015, "RPBE": 0.035}, "free_energy_at_400_°C": {"rev-vdW-DF2": -0.015, "r²SCAN+rVV10": -0.044, "optB88-vdW": 0.024, "RPBE": 0.045}}, "in_rev-vdW-DF2": {"space_group": "Fm-3m (225)", "volume_in_Å³_an_atom": 8.69, "shortest_distances_in_Å": {"H–H": 2.908, "H–Pd": 2.056, "Pd–Pd": 2.908}, "structure": {"cell": {"a_Å": 2.908, "b_Å": 2.908, "c_Å": 2.908, "alpha": 60.0, "beta": 60.0, "gamma": 60.0}, "fractional_positions": "H 0.0000 0.0000 0.0000; Pd 0.5000 0.5000 0.5000"}, "phonons": {"atoms_in_the_supercell": 54, "highest_in_cm⁻¹_with_no_LO–TO_splitting": 706, "zero_point_energy_in_eV_an_atom": 0.031, "entropy_at_298_K_in_J/K_a_mole_of_formula_units": 76.9}}, "doubts": ["All four functionals make solid Pd a weak ferromagnet, which the real metal isn't. The energies of formation count from that state.", "Some of these results are doubtful; see the notes after them."], "notes_on_the_results": {"doubts": ["19.2% of its modes are imaginary, down to 336i cm⁻¹, so either this structure would distort or the supercell or its k-mesh is too small. They count as 50 cm⁻¹, which makes its entropy doubtful."]}, "run_times": ["rev-vdW-DF2 relaxation of a crystal (2 atoms): 5 s on 16 vCPUs (AMD EPYC).", "rev-vdW-DF2 single point, with a search for lower electronic states (2 atoms): 17 s on 16 vCPUs (Intel Xeon).", "r²SCAN+rVV10 single point, with a search for lower electronic states (2 atoms): 24 s on 16 vCPUs (Intel Xeon).", "optB88-vdW single point, with a search for lower electronic states (2 atoms): 8 s on 16 vCPUs (AMD EPYC).", "RPBE single point, with a search for lower electronic states (2 atoms): 10 s on 16 vCPUs (AMD EPYC).", "rev-vdW-DF2 forces for phonopy's finite displacements, in the DFT code (54 atoms): 30 s on 16 vCPUs (AMD EPYC)."]}